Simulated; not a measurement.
{"formula": "Pd4Pt4Al", "space_group": "I4/mmm", "property": "orbital make-up of the electronic states", "method": {"name": "r²SCAN, with Löwdin's projections of the states", "program": "our DFT code", "known_error": "In our tests on 61 crystals, our DFT code and VASP agreed within 0.05 eV on a centre and 1 point on a share nine times in ten, but another choice of orbitals often changes a share by 10 to 60% of itself, and typically moves a centre by 0.1 eV, or by 0.3 for an early metal's d and 0.7 for a metal's p."}, "notes": ["Our DFT code projects the states on free atoms' orbitals, made orthogonal by Löwdin's method, and our own script averages over energy, so counts and shares are approximate.", "A shell's centre is the mean energy of the middle 80% of its filled states, over all its element's atoms, and its marks are the means around their 10% and 90% points. Its count includes its share of the bonds, so a formally empty shell has one too.", "Energies are from the Fermi level, and states are counted down to −12 eV, or −17 for Al 3p. A shell may have gaps between its marks, so its centre is a mean and needn't be a level. Weight in a distant band can pull a mark far out, and the centre too.", "Densities of states are of both spins, and are converged to about 5%, except beside narrow peaks and in dips. Those at the Fermi level are averaged over about 0.1 eV, so beside a steep edge they take in its tail.", "The rest of the states lies in shells that aren't named, such as most elements' outer s, or in no orbital, as between the atoms. Most metals' empty p shells aren't projected on, so their neighbours' counts and shares take in part of that weight.", "These states are calculated without spin–orbit coupling, which would split Pt 5d."], "caution": "The crystal's structure or ground state is in some doubt; see the notes after the results.", "structure": {"cell": {"a": 8.29, "c": 3.88}, "sites": [["Pd", "8h", 0.337, 0.337, 0], ["Pt", "8i", 0.3298, 0, 0], ["Al", "2a", 0, 0, 0]], "relaxed_in": "r²SCAN", "starting_structure": "a guess, made by putting other elements into another crystal's structure, and relaxing or resizing it with learned potentials"}, "values": {"filled_shells": {"Pd 4d": {"electrons_per_atom": 9.3, "centre_eV": -2.96, "lower_mark_eV": -5.3, "upper_mark_eV": -0.8}, "Pt 5d": {"electrons_per_atom": 9.0, "centre_eV": -3.16, "lower_mark_eV": -5.6, "upper_mark_eV": -0.7}, "Al 3p": {"electrons_per_atom": 2.0, "centre_eV": -4.25, "lower_mark_eV": -6.5, "upper_mark_eV": -1.4}}, "states_at_the_fermi_level_per_eV_per_atom": 1.01, "mean_states_per_eV_per_atom_in_ranges_from_the_fermi_level": {"−1.5 to 0 eV": 1.34, "−0.3 to 0 eV": 1.01, "0 to 0.3 eV": 0.8, "0 to 1.5 eV": 0.42}, "shares_at_the_fermi_level_percent": {"Pt 5d": 49, "Pd 4d": 42, "Al 3p": 2, "the rest": 8}, "states_at_the_fermi_level_per_eV_per_atom_of_its_element": {"Pd 4d": 0.94, "Pt 5d": 1.1, "Al 3p": 0.16}}, "ground_state": {"method": "r²SCAN", "program": "our DFT code", "energy_above_hull_meV_per_atom": 4, "magnetic_order": "none"}, "notes_on_the_results": {"notes": ["Within 1.5 eV of the Fermi level the density of states, per eV and atom and averaged over about 0.1 eV, is highest (2.08) at −0.90 eV. Within 1.5 eV of the Fermi level it is lowest (0.22) at the upper end of that range.", "The remaining notes are on the crystal's structure and ground state.", "Learned potentials relaxed some other structures of this formula and put them higher, and DFT didn't calculate them, so one may still be lower."]}, "run_times": {"this_property": ["Our DFT code, r²SCAN single point with density of states (9 atoms, 10×10×10 k-mesh, 19×19×19 k-mesh for the density of states): 31 s on 16 vCPUs (AMD EPYC)."]}}